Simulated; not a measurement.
{"formula": "CaScAg2", "space_group": "P4/mmm", "property": "Bader charges", "method": {"name": "r²SCAN, with Bader's analysis of the density", "program": "our DFT code", "known_error": "In our tests on over 100 crystals, our DFT code's and VASP's mean charges of an element differed by 0.01 e in the median, and by about 0.3 e at most, in perchlorates, where our DFT code's match a calculation with all the electrons."}, "notes": ["A Bader charge is not an oxidation state: in a salt it's usually smaller, and in an alloy it also counts how the atoms share the space.", "Our own script averages the atoms' charges, and gives any maximum of the density on a bond between two like atoms of a non-metal or metalloid to those atoms.", "Electrons between the atoms, as in an electride, count as an atom's unless the density has a maximum there."], "structure": {"cell": {"a": 3.515, "c": 7.233}, "sites": [["Ca", "1a", 0, 0, 0], ["Sc", "1b", 0, 0, 0.5], ["Ag", "2h", 0.5, 0.5, 0.2881]], "relaxed_in": "r²SCAN", "starting_structure": "a guess, made by putting other elements into a known structure and scaling its cell"}, "values": {"mean_charges_e": {"Ca": 1.33, "Sc": 1.54, "Ag": -1.43}, "mean_basin_volumes_Å3": {"Ca": 15.2, "Sc": 12.2, "Ag": 31.0}}, "ground_state": {"method": "r²SCAN", "program": "our DFT code", "energy_above_hull_meV_per_atom": 21, "magnetic_order": "none"}, "run_times": {"this_property": ["Our DFT code, r²SCAN single point with Bader charges (4 atoms, 2,352 k-points): 21 s on 4 vCPUs (AMD EPYC)."]}}